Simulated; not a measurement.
{"film": "amorphous In–Sc oxide (In:Sc = 5:1)", "defect": "an oxygen vacancy", "series": "Oxygen vacancies in amorphous In–Sc oxide (In:Sc = 5:1), from site to site", "method": "Plane-wave PAW DFT in our DFT code, at the one k-point (¼, ¼, ¼) and at the film's own fixed lattice. r²SCAN found the structures, with the middle of a smooth cutoff at 330 eV in the searches and then at 540 eV. HSE06, DD-PBE0 and HISS are single points at those structures, at 510 eV. DD-PBE0 has 1/ε∞ = 0.246 of exact exchange, by the film's calculated ε∞, and HISS is a double range-separated hybrid. An even number of electrons was relaxed without spin, and then tested for a lower magnetic state in r²SCAN, but in the hybrids only at saddles with a narrow gap. \"HSE06, relaxed\" is no single point, but has each structure converged again in HSE06. At each charge DFT relaxed starting structures about the site, and for a full shell that stayed there a learned potential proposed more. The lowest form at the site was taken, which needn't be the lowest in the cell. Where hops were searched, it then settled, step by step, into any lower minimum that it reaches with its electrons kept, either over less than 0.2 eV or, if that minimum is no hop away, by a way no higher than its lowest hop. Values are for the settled form unless they say otherwise. A vacancy lies at that O site of the perfect film which is left over when all O are matched to those by the least movement, so it can move while trapped electrons stay on some of the same metals. An ionised one often settles at another site, and its main level then includes that move. Annealing, which wasn't done, would let an ionised one find lower sites and the glass close up further about it, and so raise its levels. Where no other start held two electrons, some moved metals or an O by 1 to 3 Å to make room for them, and how fast such a form arises is unknown. A hop moves an O or H by over 1.5 Å to another site, or changes what an H is bonded to. It keeps any trapped electrons at every minimum and saddle on its way, and in r²SCAN has a barrier back of at least 0.15 eV. Its barrier is r²SCAN's highest saddle over the start, with no zero-point energy or correction for images. Where it has several, those within 0.1 eV of that one were tested too, and some lower ones, as where its prefactor is large. Its rate adds the waiting time over any of them that lengthens the wait by a quarter or more in some method. An untested one may still be the slowest. A rate is along that one way, and counts no time in any minimum but the start. A hop's end may fall further. A single hop may be undone, so these aren't the activation energies of diffusion. Climbing-image nudged elastic bands (NEBs) ran towards the likeliest neighbouring minima. A saddle was sought at each hump, and any that converged was relaxed down both sides, until saddles, or NEBs with no hump, joined the two ends, or a few rounds had run. The lowest hops found are given, with each sort of end in turn. Rates are from harmonic transition-state theory with quantum modes and no thermal expansion, times Skodje and Truhlar's tunnelling factor for a parabolic barrier. A prefactor is one saddle's rate divided by exp(−barrier/kT), so it includes the zero-point energy, which the barrier leaves out. Every method's rate has r²SCAN's prefactor, in which any other mode within 15 cm⁻¹ of zero counts as 15. The modes are the whole cell's, at the lower cutoff. Structures and charges are r²SCAN's. A metal counts as bonded to O and to H within 2.65 and 2.45 Å for In and 2.7 and 2.5 Å for Sc. A bond to O is broken or made if it passes that by 0.15 Å on both sides. Coordinates are in Å from the O, the vacant site, the H or the middle of two H.", "film's_making": "The film is modelled by 6 cubic and periodic cells of 150 atoms, with no surface and no hydrogen of their own. They're fully oxidised (In at +3, Sc at +3), so no cation dopes them, and they have no carriers. A learned potential cooled each from a melt, at 30 K/ps from 1,900 to 700 K, at no pressure. Its cations began mixed at random, and cells so small can't show whether they would separate. 2 more of this film's cells were dropped for beginning to crystallise. r²SCAN relaxed the cells to zero pressure, though a cube keeps a shear stress, mostly of 1 to 2 GPa, and aged them: it put a vacancy (neutral, and +2) or a proton at each O, or a hydride beside each metal atom, relaxed, undid that and relaxed again, and kept forms that were over 0.04 eV lower with no O–O or metal–metal bond. A wider search can still find lower ones. A sputtered or ALD film isn't made so, and its structure may differ.", "known_errors": "A random sample of defects was repeated, across some tens of amorphous oxides of In or Sn with various other cations. At the same structures, 55 r²SCAN barriers differed in VASP by 0.04 eV (root mean square; 5% of their mean). Against the RPA at the same structures, 227 barriers differed by 14% of their mean in r²SCAN, 8% in HSE06, 7% in DD-PBE0 and 18% in HISS (root mean squares). On average r²SCAN's were 7% lower, and HISS's 7% higher. The following tests are of the same methods in amorphous In–Ga–Zn oxides, and not in this film. At 34 sites r²SCAN's search was repeated with twice the effort and another seed. Of their 50 lowest barriers, 37 stayed within 0.05 eV. The rest moved by a median of 24%, and three several-fold, mostly as the defect began in another form. At the full cutoff and with opposite finite differences, 12 hops' r²SCAN prefactors moved by 0.08 of a decade (root mean square; 20%), but the harmonic approximation itself wasn't tested. Converged again in cells eight times as large, in r²SCAN at the lower cutoff, 61 barriers moved by 0.10 eV (root mean square; 12% of their mean), and most where the defect rearranges the film widely. Nine more had saddles whose filled level lay over r²SCAN's conduction edge or within 0.3 eV of it, and at least four of those ionised. Even with their electrons kept at the defect, the nine fell by 25% on average (17% in HSE06 at those structures), and two by over 75%. ", "lab_check": "Nothing that this method gives for defects in this film has been checked against measurements. Against six measured amorphous oxides with Sn or Mg, HSE06's gaps were on average 31% too narrow, and HISS's and DD-PBE0's 12 and 15% off (root mean squares). What follows is of the same method in oxides of In, Ga and Zn alone. We found no measured barrier or rate that is known to be this defect's, so these values are unchecked. Models of films' anneals and transistors' drift that were built on like calculations have missed their tests against measurements.", "cell": {"atoms": "In50 Sc10 O90", "side_Å": 12.54, "film's_density_g/cm³": 6.45}, "site": "cell 3, site 87 (In4), an O that was chosen at random, apart from its cell's others", "charges": [{"charge": "+2", "start": {"vacant_O_site_in_the_perfect_film": {"its_metals_(and_how_many_O_each_has)": "In at 2.11 Å (5 O), In at 2.17 Å (6 O), In at 2.19 Å (6 O), In at 2.21 Å (6 O)", "Bader_charge_e": -1.3, "electron's_potential_energy_over_the_mean_at_O_eV": -0.11}}, "search": "12 relaxations at neighbouring places, 19 NEBs and 20 saddles", "hops": [{"hop": "the vacancy moves", "saddles_on_the_way": 2, "film's_change": {"furthest_move": "O by 2.50 Å", "move_over_0.5_Å": "11 O and 3 In", "bonds_broken": "7 In–O", "bonds_made": "9 In–O and 1 Sc–O"}, "saddle": {"its_unstable_mode_moves_most": "O", "moving_O's_metals": "In at 2.07 Å (5 O), In at 2.13 Å (5 O), In at 2.27 Å (6 O)", "atoms_within_3.5_Å_of_the_moving_O_xyz": "O 0.00 0.00 0.00; In 0.63 -1.82 -0.74; In -1.84 0.98 0.41; In 1.31 1.68 0.81; O -0.64 1.99 1.75; O -1.11 2.26 -1.07; O 1.46 2.01 -1.44; In -0.41 1.11 -2.62; O -0.98 -2.80 0.46; O 3.08 0.66 0.29; O -0.68 -2.19 -2.28; O 1.75 -2.59 0.89; O 2.58 -1.42 -1.52; In 0.11 -2.42 2.27", "imaginary_wavenumber_cm⁻¹": 69}, "end": {"metals_about_the_emptied_site": "In4"}, "end_over_the_start_eV": {"r²SCAN": 0.16, "HSE06": 0.42, "DD-PBE0": 0.41, "HISS": 0.69, "HSE06, relaxed": 0.39}, "barrier_eV": {"r²SCAN": 0.61, "HSE06": 0.63, "DD-PBE0": 0.62, "HISS": 0.64, "HSE06, relaxed": 0.63}, "barrier's_range_across_methods": {"eV": 0.03, "percent_of_their_mean": 5}, "zero-point_change_eV": -0.01, "rates": {"100 °C": {"prefactor_THz": 16.0, "log10_of_the_rate_per_second": {"r²SCAN": 5.0, "HSE06": 4.8, "DD-PBE0": 4.8, "HISS": 4.6, "HSE06, relaxed": 4.7}, "range_in_decades": 0.4}, "250 °C": {"prefactor_THz": 17.0, "log10_of_the_rate_per_second": {"r²SCAN": 7.4, "HSE06": 7.2, "DD-PBE0": 7.2, "HISS": 7.1, "HSE06, relaxed": 7.1}, "range_in_decades": 0.3}, "400 °C": {"prefactor_THz": 17.0, "log10_of_the_rate_per_second": {"r²SCAN": 8.7, "HSE06": 8.5, "DD-PBE0": 8.6, "HISS": 8.4, "HSE06, relaxed": 8.5}, "range_in_decades": 0.2}}, "notes": ["In HISS there is little or no barrier back, so the end wouldn't last."]}, {"hop": "the vacancy moves", "saddles_on_the_way": 2, "film's_change": {"furthest_move": "O by 2.22 Å", "move_over_0.5_Å": "2 O", "bonds_broken": "1 In–O", "bonds_made": "2 In–O"}, "saddle": {"its_unstable_mode_moves_most": "O", "moving_O's_metals": "In at 2.03 Å (5 O), In at 2.04 Å (5 O), In at 2.40 Å (6 O)", "atoms_within_3.5_Å_of_the_moving_O_xyz": "O 0.00 0.00 0.00; In 0.41 -1.66 -1.08; In 0.75 1.88 -0.31; In -2.02 0.69 1.10; O -1.38 2.42 -0.12; O -0.15 -2.80 0.66; O 1.57 1.84 1.63; O -0.83 0.35 2.78; O 0.18 1.60 -2.50; In -1.87 1.39 -1.93; O -3.13 0.22 -0.65; In 1.81 0.12 2.67; O -1.53 -2.29 -1.82; In -0.82 -2.01 2.56; O -2.68 -1.49 1.62", "imaginary_wavenumber_cm⁻¹": 50}, "end": {"metals_about_the_emptied_site": "In3"}, "end_over_the_start_eV": {"r²SCAN": 0.52, "HSE06": 0.55, "DD-PBE0": 0.55, "HISS": 0.57, "HSE06, relaxed": 0.54}, "barrier_eV": {"r²SCAN": 0.72, "HSE06": 0.69, "DD-PBE0": 0.69, "HISS": 0.66, "HSE06, relaxed": 0.68}, "barrier's_range_across_methods": {"eV": 0.06, "percent_of_their_mean": 9}, "zero-point_change_eV": 0.0, "rates": {"100 °C": {"prefactor_THz": 5.6, "log10_of_the_rate_per_second": {"r²SCAN": 3.0, "HSE06": 3.5, "DD-PBE0": 3.4, "HISS": 3.9, "HSE06, relaxed": 3.6}, "range_in_decades": 0.8}, "250 °C": {"prefactor_THz": 6.0, "log10_of_the_rate_per_second": {"r²SCAN": 5.9, "HSE06": 6.2, "DD-PBE0": 6.1, "HISS": 6.4, "HSE06, relaxed": 6.2}, "range_in_decades": 0.6}, "400 °C": {"prefactor_THz": 6.1, "log10_of_the_rate_per_second": {"r²SCAN": 7.4, "HSE06": 7.6, "DD-PBE0": 7.6, "HISS": 7.9, "HSE06, relaxed": 7.7}, "range_in_decades": 0.4}}}, {"hop": "the vacancy moves", "saddles_on_the_way": 1, "film's_change": {"furthest_move": "O by 2.77 Å", "move_over_0.5_Å": "5 O", "bonds_broken": "5 In–O and 1 Sc–O", "bonds_made": "6 In–O"}, "saddle": {"its_unstable_mode_moves_most": "O", "moving_O's_metals": "In at 2.05 Å (5 O), In at 2.07 Å (6 O)", "atoms_within_3.5_Å_of_the_moving_O_xyz": "O 0.00 0.00 0.00; In 0.91 0.01 -1.83; In -0.46 -0.25 2.00; O -2.44 0.00 1.02; O -1.01 -0.83 -2.49; In -1.90 2.11 0.53; O -0.62 1.95 2.18; In -2.82 -0.53 -1.10; O 1.88 -1.88 -1.58; In -0.26 -2.72 -1.47; O 2.20 1.63 -1.70; O 1.40 0.31 3.18", "imaginary_wavenumber_cm⁻¹": 131}, "end": {"metals_about_the_emptied_site": "In3"}, "end_over_the_start_eV": {"r²SCAN": 0.31, "HSE06": 0.35, "DD-PBE0": 0.35, "HISS": 0.36, "HSE06, relaxed": 0.36}, "barrier_eV": {"r²SCAN": 0.79, "HSE06": 0.81, "DD-PBE0": 0.81, "HISS": 0.82, "HSE06, relaxed": 0.82}, "barrier's_range_across_methods": {"eV": 0.03, "percent_of_their_mean": 3}, "zero-point_change_eV": -0.01, "rates": {"100 °C": {"prefactor_THz": 19.0, "log10_of_the_rate_per_second": {"r²SCAN": 2.5, "HSE06": 2.3, "DD-PBE0": 2.3, "HISS": 2.2, "HSE06, relaxed": 2.3}, "range_in_decades": 0.4}, "250 °C": {"prefactor_THz": 20.0, "log10_of_the_rate_per_second": {"r²SCAN": 5.6, "HSE06": 5.5, "DD-PBE0": 5.5, "HISS": 5.4, "HSE06, relaxed": 5.4}, "range_in_decades": 0.3}, "400 °C": {"prefactor_THz": 20.0, "log10_of_the_rate_per_second": {"r²SCAN": 7.4, "HSE06": 7.2, "DD-PBE0": 7.2, "HISS": 7.2, "HSE06, relaxed": 7.2}, "range_in_decades": 0.2}}}], "notes": ["The search also has a saddle that r²SCAN converged from a structure to which HSE06 had carried a higher one."]}, {"charge": "0", "start": {"vacant_O_site_in_the_perfect_film": {"its_metals_(and_how_many_O_each_has)": "In at 2.11 Å (5 O), In at 2.17 Å (6 O), In at 2.19 Å (6 O), In at 2.21 Å (6 O)", "Bader_charge_e": -1.3, "electron's_potential_energy_over_the_mean_at_O_eV": -0.11}, "trapped_electrons": {"of_the_highest_filled_level": "In with 3 O has 21% (and gains 0.72 e), In with 5 O has 9% (and gains 0.30 e)", "closest_of_those_metals": "In–In at 2.99 Å, against 3.59 in the perfect film"}}, "search": "13 relaxations at neighbouring places, 11 NEBs and 16 saddles", "ionising": "It can give electrons to the conduction band. In r²SCAN the lowest such way found has its top 0.07 eV over the start. That is only an upper bound, and has no rate, since the band lies well over its true edge at this k-point.", "hops": "None with a converged saddle and its electrons trapped all the way was found within about 3.5 eV, which doesn't show that there is none.", "notes": ["The search went on past any minimum in which its electrons stayed on the same two metals, or in the same lone pair of a Sn, Sb or Ge, and counted that as its own site."]}], "note_on_the_runs": "A run of rough relaxations has up to four, with the time of all and the steps of the longest.", "run_times": ["rough r²SCAN relaxations of a search, in our DFT code, 7 runs (149 atoms): 61 to 1,025 s each on 4 vCPUs (AMD EPYC, Intel Xeon).", "rough r²SCAN bands, with their saddles and descents, in our DFT code, 30 runs (149 atoms): 192 to 5,555 s each on 4 vCPUs (AMD EPYC, AMD EPYC 9755, Intel Xeon).", "r²SCAN saddle search and single point, in our DFT code, 5 runs (149 atoms): 201 to 350 s each on 8 vCPUs (AMD EPYC, Intel Xeon).", "HSE06 saddle search and single point, in our DFT code, 3 runs (149 atoms): 515 to 1,197 s each on 16 vCPUs (AMD EPYC).", "a rough r²SCAN saddle and its descents, in our DFT code (149 atoms): 491 s on 4 vCPUs (AMD EPYC).", "single points in HSE06, DD-PBE0, HISS, with the search for lower states, in our DFT code, 5 runs (149 atoms): 679 to 1,497 s each on 16 vCPUs (AMD EPYC, Intel Xeon).", "r²SCAN relaxation and single point, in our DFT code, 3 runs (149 atoms): 214 to 854 s each on 8 vCPUs (AMD EPYC, Intel Xeon).", "HSE06 relaxation and single point, in our DFT code, 2 runs (149 atoms): 364 to 383 s each on 16 vCPUs (AMD EPYC).", "the whole cell's rough r²SCAN force constants, by finite differences, in our DFT code, 3 runs (149 atoms): 2,290 to 2,559 s each on 16 vCPUs (AMD EPYC).", "single points in HSE06, DD-PBE0, HISS, with the search for lower states, in our DFT code (149 atoms): 38 s on one H100.", "HSE06 saddle search and single point, in our DFT code (149 atoms): 28 s on one H100.", "the whole cell's rough r²SCAN force constants, by finite differences, in our DFT code (149 atoms): 160 s on one H100.", "HSE06 relaxation and single point, in our DFT code (149 atoms): 22 s on one H100."]}